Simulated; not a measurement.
{"series": "Adsorption of water and the alcohols, ROH, on GaN(10-10), with one NH₂ on each top Ga and one H on each top N", "what_changes": "the group R", "about": "These values are gathered from the members' own records, and the series may have further members that aren't given here. A pair of members is compared in the methods that have both. The methods disagree on it if two put it in opposite orders, each by more than any stated margin, and it's otherwise too close to tell if one is within that margin. Signs are counted likewise. A percentage is null where the mean size is within the margin. Agreement between methods doesn't show that they're right.", "quantities": [{"quantity": "adsorption energy, in eV", "methods_and_checks": ["Plane-wave PAW DFT, with one adsorbate in a periodic slab's cell. A learned potential proposed the poses, r²SCAN+rVV10 relaxed the best, and the other functionals took its lowest structure, which they relaxed again on metals and left as it was elsewhere, so another form may be lower in them. Each value is for the lowest structure found in which the adsorbate stays whole, counted from the clean slab and the free adsorbate, and is negative for binding. A member that reacted in every start, or in effect in its lowest structure, is missing. Reactions weren't searched for and no barrier was calculated, so a member with no remark on a lower product may be only metastable too. Members can also differ in their cell, as each one's coverage shows, and unlike surfaces in their slab's thickness and in how fully they're ended."], "members": [{"member": "H2O", "note": "1.0 per nm²; hydrogen-bonded; its class is unchecked against measurements", "r²SCAN+rVV10": -0.58, "rev-vdW-DF2": -0.51, "RPBE-D3": -0.49, "HSE06-D3": -0.54, "ωB97M-V": -0.49}, {"member": "MeOH", "note": "1.0 per nm²; hydrogen-bonded; its class is unchecked against measurements", "r²SCAN+rVV10": -0.68, "rev-vdW-DF2": -0.6, "RPBE-D3": -0.59, "HSE06-D3": -0.64, "ωB97M-V": -0.59}, {"member": "EtOH", "note": "1.0 per nm²; hydrogen-bonded; its class is unchecked against measurements", "r²SCAN+rVV10": -0.72, "rev-vdW-DF2": -0.63, "RPBE-D3": -0.63, "HSE06-D3": -0.69, "ωB97M-V": -0.64}], "agreement": {"margin": 0.05, "all methods": {"on_each_member's_sign": {"agree": 3, "disagree": 0}, "on_each_pair's_order": {"agree": 2, "disagree": 0, "too_close_to_tell": 1}}, "rev-vdW-DF2 against r²SCAN+rVV10": {"on_each_member's_sign": {"agree": 3, "disagree": 0}, "on_each_pair's_order": {"agree": 2, "disagree": 0, "too_close_to_tell": 1}, "mean_difference": 0.08, "mean_absolute_difference_as_percent_of_the_mean_size": 12.1, "mean_absolute_difference_in_changes_between_members_as_percent_of_their_mean_size": 14.3}, "RPBE-D3 against r²SCAN+rVV10": {"on_each_member's_sign": {"agree": 3, "disagree": 0}, "on_each_pair's_order": {"agree": 2, "disagree": 0, "too_close_to_tell": 1}, "mean_difference": 0.09, "mean_absolute_difference_as_percent_of_the_mean_size": 13.6, "mean_absolute_difference_in_changes_between_members_as_percent_of_their_mean_size": 0.0}, "HSE06-D3 against r²SCAN+rVV10": {"on_each_member's_sign": {"agree": 3, "disagree": 0}, "on_each_pair's_order": {"agree": 2, "disagree": 0, "too_close_to_tell": 1}, "mean_difference": 0.0367, "mean_absolute_difference_as_percent_of_the_mean_size": 5.6, "mean_absolute_difference_in_changes_between_members_as_percent_of_their_mean_size": 7.1}, "ωB97M-V against r²SCAN+rVV10": {"on_each_member's_sign": {"agree": 3, "disagree": 0}, "on_each_pair's_order": {"agree": 2, "disagree": 0, "too_close_to_tell": 1}, "mean_difference": 0.0867, "mean_absolute_difference_as_percent_of_the_mean_size": 13.1, "mean_absolute_difference_in_changes_between_members_as_percent_of_their_mean_size": 7.1}}}]}